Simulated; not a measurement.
{"material": "Pnma Ni₂Si(001) on I4/mmm Ba₂ZrS₄(001)", "family": "metals on semiconductors and insulators", "design": {"substrate": "Ba2ZrS4", "film": "Ni2Si", "fit": 1}, "method": "One abrupt interface between two stoichiometric slabs in vacuum, at 0 K, with the film strained to the substrate. Indices are on the axes of each space group's standard setting. Each crystal was relaxed beforehand in r²SCAN+rVV10 in VASP. The learned potential PET-MAD ranked its faces and endings, and with D3 chose the arrangement, and but for magnetic metals and some other magnets set the film's thinning and inner displacements and each slab's far face, which DFT holds as they are. r²SCAN+rVV10 in our DFT code (PAW, 480 eV, dipole correction) relaxed up to 6 Å on each side of the interface, and the same atoms of each slab alone, for up to three pairs of endings. The values are those of the pair with the highest work of separation less the cost of its two cuts, which is the potential's less what the bare slabs gain in DFT. Band edges are those of the unstrained bulk crystals in HSE06, plus any spin–orbit shift from r²SCAN in VASP, lined up by the atoms' potentials in each slab's middle, and followed to the interface along any field there.", "check_against_measurements": {"summary": "The barriers were compared with published measurements on 249 pairs, whatever face was measured and with a pair's two barriers related by its measured gap, and were 0.45 eV off for electrons and 0.53 for holes (root mean square), with the largest misses on wide gaps. Their differences between two substrates under one metal beat predicting none, though for electrons only narrowly without the gaps of over 5 eV, but those between two metals on one substrate didn't: they were 0.44 eV off against 0.38, though 70% of those measured at 0.2 eV or more had the right sign. The works were compared with those of 62 pairs, mostly from liquid drops on ceramics or glass and then raised by 28% (the median by which the solid metals' calculated surface energies exceed their liquids' measured surface tensions), and were 0.76 J/m² too high on average, most of all on nitrides, SiC and diamond, and their differences were worse than predicting none (1.04 against 0.54 J/m²). The dipole is unchecked. Where two metals' barriers were calculated to differ by 0.65 eV or more, the measured difference was typically a third of that, so a ranking of metals is the calculation's, and may not hold in real contacts. The 25 electron barriers that were calculated at 0.6 eV or less, with 1.5 eV or more for holes, were 0.5 eV too low on average. About a fifth of the library was added after this comparison: most of its magnets, ordered alloys and semimetals, every crystal of over 24 atoms, and those with Pr, Nd or a noble gas. Eleven electron barriers with those metals, seven of them Cr's, were then 0.77 eV off, or 0.43 without Cr on BN, which was 2.2 eV too low. Three more were stopped unfinished.", "properties": {"electron barrier": {"bar": "missed, with an error in a change of substrate of 0.63 eV, against a bar of 0.40 and 1.31 for predicting no change", "least_change_taken_as_resolved": "0.65 eV"}, "hole barrier": {"bar": "missed, with an error in a change of substrate of 0.80 eV, against a bar of 0.40 and 1.71 for predicting no change", "least_change_taken_as_resolved": "0.8 eV"}}, "failed": {"a barrier's change between two metals on one substrate": "an error of 0.44 eV, against a bar of 0.40 and 0.38 for predicting no change", "work of separation": "an error in a change of 1.04 J/m², against a bar of 0.45 and 0.54 for predicting no change"}}, "known_limit": "Against measurements of liquid metals on crystals with a gap, this method's works of separation did worse than predicting no change. They are those of ideal, clean faces, and can be many times the measured ones, above all on diamond, SiC and nitrides. Our DFT code often warns that a k-mesh, which is shifted off Γ, lacks the crystal's symmetry. For 107 bulk crystals with that warning, the HSE06 gaps were within 0.1 eV of VASP's. Its effect on the slabs is untested.", "warnings": ["Nothing tests how far the two crystals would react in time, or whether this interface could be grown. Other faces, endings or oxygen contents can give very different values."], "caution": "Some of these results are doubtful; see the notes after them.", "substrate": {"formula": "Ba2ZrS4", "space_group": "I4/mmm", "lattice_lengths_A": [4.958, 4.958, 15.764], "face": "(001)", "cells_in_the_ending": 1, "outer_planes_before_relaxing": "S, Ba at 0.3 Å, ZrS₂ at 2.6 Å", "on_the_relaxed_bare_face": "each element's outermost atom lies at a depth of 0.0 Å for S, 0.4 Å for Ba and 2.5 Å for Zr", "hse06_gap_eV": 1.36, "r2scan_rvv10_gap_without_spin_orbit_coupling_eV": 0.9, "spin_orbit_coupling_included": true, "bare_ionisation_energy_eV": 4.93, "bare_electron_affinity_eV": 3.57}, "film": {"formula": "Ni2Si", "space_group": "Pnma", "lattice_lengths_A": [4.913, 3.698, 6.996], "face": "(001)", "cells_in_the_ending": 1, "outer_planes_before_relaxing": "Ni, Si at 0.6 Å, Ni at 1.0 Å, Ni at 1.9 Å", "on_the_relaxed_bare_face": "each element's outermost atom lies at a depth of 0.0 Å for Ni and 0.4 Å for Si", "note": "The lattice lengths are the unstrained crystal's, and the bare levels the strained film's.", "bare_work_function_eV": 4.74}, "fit": "4 cells of Ni₂Si(001) on 3 of Ba₂ZrS₄(001), with [100] along [010], in 73.8 Å² and 159 atoms; the film is strained by +0.9% and +0.6% in the plane and −0.3% along its normal", "values": {"electron_barrier_eV": -0.54, "hole_barrier_eV": 1.9, "work_of_separation_J_per_m2": 1.36, "shortest_distance_across_A": 2.16, "interface_dipole_eV": 1.71}, "standard_errors": {"electron_barrier_eV": 0.54, "hole_barrier_eV": 0.54, "interface_dipole_eV": 0.54}, "definitions": {"electron_barrier_eV": "The substrate's conduction edge less the Fermi level.", "hole_barrier_eV": "The Fermi level less the substrate's valence edge.", "work_of_separation_J_per_m2": "The energy to part the interface into two relaxed slabs, with the film still strained.", "shortest_distance_across_A": "The shortest distance between an atom of the substrate and one of the film.", "interface_dipole_eV": "How far joining raises the film's levels against the substrate's, from where a common vacuum level puts them.", "standard_errors": "Rough allowances for tied endings, a field in a slab, charge in r²SCAN's bands or a semimetal's gap on the k-mesh. They aren't statistical, and leave out the method's own error."}, "search": ["the learned potential PET-MAD, with D3's dispersion, relaxed 30 placings of 3 pairs of endings, and has a work of separation of 1.56 J/m² for this one", "Ba₂ZrS₄ ends, before relaxing and in one cell of its face, in S, Ba at 0.3 Å, ZrS₂ at 2.6 Å", "Ni₂Si ends, before relaxing and in one cell of its face, in Ni, Si at 0.6 Å, Ni at 1.0 Å, Ni at 1.9 Å"], "other_endings": ["in the same DFT with Ni₂Si ending in Ni, Si at 0.4 Å, Ni at 1.0 Å, Ni at 1.6 Å, which ranks 0.15 J/m² behind: electron barrier −0.36 eV, hole barrier 1.73 eV, dipole +1.37 eV and work of separation 1.22 J/m², with a bare work function of 4.57 eV for Ni₂Si and Ni–S nearest across (its joined cell's furthest atom, of S, moved 0.42 Å; less sure, for charge in r²SCAN's own bands and a negative barrier)", "in the same DFT with Ni₂Si ending in Si, Ni at 0.4 Å, Ni at 1.2 Å, Si at 1.6 Å, which ranks 0.18 J/m² behind: electron barrier −1.03 eV, hole barrier 2.39 eV, dipole +2.42 eV and work of separation 1.23 J/m², with a bare work function of 4.96 eV for Ni₂Si and Si–S nearest across (its joined cell's furthest atom, of S, moved 0.78 Å; less sure, for charge in r²SCAN's own bands and a negative barrier)"], "bonding": "shortest distance across 2.16 Å (Ni–S, the film's atom first); contacts within 1.17 times their covalent radii and 0.7 Å of both atoms' shortest: Ni–S 6.8 per nm² at 2.16–2.43 Å, Si–Ba 4.1 per nm² at 3.35–3.39 Å, Ni–Ba 4.1 per nm² at 3.55–3.60 Å", "structure": {"cell_A": [[4.958, 0.0, 0.0], [0.0, 14.875, 0.0], [0.0, 0.0, 50.4]], "symbols": "S Ba Zr S S Ba S S Ba Zr S S Ba S S Ba Zr S S Ba S S Ba Zr S S Ba S S Ba Zr S S Ba S S Ba Zr S S Ba S S Ba Zr S S Ba S S Ba Zr S S Ba S S Ba Zr S S Ba S Ni Si Ni Ni Si Ni Ni Si Ni Ni Si Ni Ni Si Ni Ni Si Ni Ni Si Ni Ni Si Ni Ni Si Ni Ni Si Ni Ni Si Ni Ni Si Ni Ni Si Ni Ni Si Ni Ni Si Ni Ni Si Ni Ni Si Ni Ni Si Ni Ni Si Ni Ni Si Ni Ni Si Ni Ni Si Ni Ni Si Ni Ni Si Ni Ni Si Ni Ni Si Ni Ni Si Ni Ni Si Ni Ni Si Ni Ni Si Ni Ni Si Ni Ni Si Ni", "substrate_atoms": 63, "positions_from_the_learned_potential_A": [[4.95, 4.95, 7.21], [2.49, 2.48, 7.65], [0.0, 4.96, 9.75], [2.48, 4.96, 9.79], [0.01, 2.48, 9.79], [2.48, 2.48, 12.02], [0.0, 0.0, 12.37], [2.48, 2.48, 15.09], [0.0, 0.0, 15.43], [2.48, 2.48, 17.67], [4.96, 2.48, 17.67], [2.48, 4.96, 17.67], [4.96, 4.96, 19.9], [2.48, 2.48, 20.25], [4.96, 4.96, 22.97], [2.48, 2.48, 23.31], [0.01, 0.01, 25.51], [2.48, 14.81, 25.52], [0.02, 2.48, 25.42], [2.53, 2.48, 27.71], [4.88, 0.19, 28.02], [4.95, 9.91, 7.21], [2.49, 7.44, 7.65], [0.0, 9.91, 9.75], [2.48, 9.91, 9.79], [0.01, 7.44, 9.79], [2.48, 7.44, 12.02], [0.0, 4.96, 12.37], [2.48, 7.44, 15.09], [0.0, 4.96, 15.43], [2.48, 7.44, 17.67], [4.96, 7.44, 17.67], [2.48, 9.92, 17.67], [4.96, 9.92, 19.9], [2.48, 7.44, 20.25], [4.96, 9.92, 22.97], [2.48, 7.44, 23.31], [0.01, 4.94, 25.5], [2.48, 5.02, 25.52], [0.04, 7.49, 25.72], [2.61, 7.24, 27.9], [4.88, 4.77, 28.01], [4.95, 14.87, 7.21], [2.49, 12.39, 7.65], [0.0, 14.87, 9.75], [2.48, 14.87, 9.79], [0.01, 12.39, 9.79], [2.48, 12.4, 12.02], [0.0, 9.92, 12.37], [2.48, 12.4, 15.09], [0.0, 9.92, 15.43], [2.48, 12.4, 17.67], [4.96, 12.4, 17.67], [2.48, 14.88, 17.67], [4.96, 14.88, 19.9], [2.48, 12.4, 20.25], [4.96, 14.88, 22.97], [2.48, 12.4, 23.31], [4.95, 9.91, 25.4], [2.48, 9.91, 25.82], [0.04, 12.34, 25.73], [2.6, 12.59, 27.9], [4.66, 9.94, 28.88], [2.63, 11.8, 43.19], [3.8, 13.66, 42.72], [1.17, 13.65, 42.35], [4.53, 11.79, 41.56], [1.8, 11.8, 41.13], [3.07, 13.65, 40.45], [0.58, 13.65, 39.89], [4.29, 11.79, 39.26], [2.0, 11.8, 38.87], [3.67, 13.65, 38.04], [1.38, 13.66, 37.67], [0.14, 11.8, 37.03], [2.62, 11.8, 36.41], [3.86, 13.66, 35.77], [1.19, 13.66, 35.43], [4.48, 11.8, 34.57], [1.82, 11.8, 34.19], [3.04, 13.66, 33.55], [0.56, 13.66, 33.05], [4.29, 11.81, 32.3], [2.06, 11.82, 31.9], [3.64, 13.65, 31.1], [1.23, 13.65, 30.82], [0.2, 11.73, 30.19], [2.63, 0.64, 43.19], [3.8, 2.5, 42.72], [1.17, 2.5, 42.35], [4.53, 0.64, 41.56], [1.8, 0.64, 41.13], [3.07, 2.5, 40.45], [0.58, 2.5, 39.89], [4.29, 0.64, 39.26], [2.0, 0.64, 38.87], [3.67, 2.49, 38.04], [1.38, 2.51, 37.67], [0.14, 0.64, 37.03], [2.62, 0.64, 36.41], [3.86, 2.51, 35.77], [1.19, 2.5, 35.43], [4.46, 0.65, 34.55], [1.81, 0.65, 34.2], [3.03, 2.5, 33.54], [0.55, 2.51, 33.05], [4.31, 0.65, 32.25], [2.02, 0.64, 31.91], [3.63, 2.51, 31.11], [1.24, 2.51, 30.84], [0.2, 0.64, 30.09], [2.63, 4.36, 43.19], [3.8, 6.22, 42.72], [1.17, 6.22, 42.35], [4.53, 4.36, 41.56], [1.8, 4.36, 41.13], [3.07, 6.22, 40.45], [0.58, 6.22, 39.89], [4.29, 4.35, 39.26], [2.0, 4.36, 38.87], [3.67, 6.21, 38.04], [1.38, 6.23, 37.67], [0.14, 4.36, 37.03], [2.62, 4.36, 36.41], [3.86, 6.22, 35.77], [1.19, 6.23, 35.43], [4.46, 4.36, 34.55], [1.81, 4.36, 34.21], [3.04, 6.22, 33.55], [0.56, 6.22, 33.05], [4.31, 4.37, 32.25], [2.02, 4.38, 31.91], [3.65, 6.23, 31.1], [1.23, 6.24, 30.83], [0.2, 4.37, 30.09], [2.63, 8.08, 43.19], [3.8, 9.94, 42.72], [1.17, 9.94, 42.35], [4.53, 8.08, 41.56], [1.8, 8.08, 41.13], [3.07, 9.93, 40.45], [0.58, 9.94, 39.89], [4.29, 8.07, 39.26], [2.0, 8.08, 38.87], [3.67, 9.93, 38.04], [1.38, 9.95, 37.67], [0.14, 8.08, 37.03], [2.62, 8.08, 36.41], [3.86, 9.94, 35.77], [1.2, 9.94, 35.39], [4.48, 8.09, 34.57], [1.82, 8.09, 34.19], [3.06, 9.94, 33.49], [0.56, 9.94, 32.94], [4.29, 8.07, 32.3], [2.05, 8.07, 31.9], [3.64, 9.94, 31.0], [1.42, 9.94, 30.79], [0.2, 8.16, 30.19]], "relaxed_positions_A": [[4.95, 4.95, 7.21], [2.49, 2.48, 7.65], [0.0, 4.96, 9.75], [2.48, 4.96, 9.79], [0.01, 2.48, 9.79], [2.48, 2.48, 12.02], [0.0, 0.0, 12.37], [2.48, 2.48, 15.09], [0.0, 0.0, 15.43], [2.48, 2.48, 17.67], [4.96, 2.48, 17.67], [2.48, 4.96, 17.67], [4.96, 4.96, 19.9], [2.48, 2.48, 20.25], [4.96, 4.96, 22.97], [2.48, 2.48, 23.31], [0.02, 0.02, 25.52], [2.49, 14.83, 25.51], [0.04, 2.48, 25.41], [2.53, 2.48, 27.7], [4.85, 0.19, 28.03], [4.95, 9.91, 7.21], [2.49, 7.44, 7.65], [0.0, 9.91, 9.75], [2.48, 9.91, 9.79], [0.01, 7.44, 9.79], [2.48, 7.44, 12.02], [0.0, 4.96, 12.37], [2.48, 7.44, 15.09], [0.0, 4.96, 15.43], [2.48, 7.44, 17.67], [4.96, 7.44, 17.67], [2.48, 9.92, 17.67], [4.96, 9.92, 19.9], [2.48, 7.44, 20.25], [4.96, 9.92, 22.97], [2.48, 7.44, 23.31], [0.02, 4.95, 25.52], [2.49, 5.0, 25.51], [0.06, 7.48, 25.69], [2.62, 7.27, 27.87], [4.86, 4.78, 28.03], [4.95, 14.87, 7.21], [2.49, 12.39, 7.65], [0.0, 14.87, 9.75], [2.48, 14.87, 9.79], [0.01, 12.39, 9.79], [2.48, 12.4, 12.02], [0.0, 9.92, 12.37], [2.48, 12.4, 15.09], [0.0, 9.92, 15.43], [2.48, 12.4, 17.67], [4.96, 12.4, 17.67], [2.48, 14.88, 17.67], [4.96, 14.88, 19.9], [2.48, 12.4, 20.25], [4.96, 14.88, 22.97], [2.48, 12.4, 23.31], [4.96, 9.92, 25.4], [2.48, 9.92, 25.81], [0.06, 12.36, 25.69], [2.62, 12.57, 27.87], [4.66, 9.94, 28.81], [2.65, 11.8, 43.19], [3.83, 13.65, 42.73], [1.19, 13.65, 42.35], [4.55, 11.79, 41.57], [1.82, 11.79, 41.14], [3.09, 13.65, 40.46], [0.6, 13.65, 39.9], [4.31, 11.79, 39.27], [2.02, 11.8, 38.88], [3.69, 13.65, 38.05], [1.4, 13.66, 37.68], [0.16, 11.8, 37.03], [2.64, 11.8, 36.42], [3.88, 13.66, 35.77], [1.2, 13.66, 35.43], [4.47, 11.8, 34.57], [1.79, 11.8, 34.2], [3.03, 13.66, 33.57], [0.56, 13.66, 33.01], [4.28, 11.81, 32.29], [2.04, 11.82, 31.92], [3.65, 13.65, 31.11], [1.27, 13.62, 30.79], [0.19, 11.71, 30.18], [2.65, 0.64, 43.19], [3.83, 2.5, 42.73], [1.19, 2.5, 42.35], [4.55, 0.64, 41.57], [1.82, 0.64, 41.14], [3.09, 2.5, 40.46], [0.6, 2.5, 39.9], [4.31, 0.64, 39.27], [2.02, 0.64, 38.88], [3.69, 2.49, 38.05], [1.4, 2.51, 37.68], [0.16, 0.64, 37.03], [2.64, 0.64, 36.42], [3.88, 2.51, 35.77], [1.2, 2.5, 35.43], [4.46, 0.64, 34.56], [1.78, 0.64, 34.2], [3.02, 2.51, 33.58], [0.55, 2.5, 33.01], [4.27, 0.64, 32.28], [2.01, 0.62, 31.91], [3.64, 2.5, 31.13], [1.3, 2.5, 30.82], [0.2, 0.63, 30.12], [2.65, 4.36, 43.19], [3.83, 6.22, 42.73], [1.19, 6.22, 42.35], [4.55, 4.36, 41.57], [1.82, 4.36, 41.14], [3.09, 6.21, 40.46], [0.6, 6.22, 39.9], [4.31, 4.35, 39.27], [2.02, 4.36, 38.88], [3.69, 6.21, 38.05], [1.4, 6.23, 37.68], [0.16, 4.36, 37.03], [2.64, 4.36, 36.42], [3.88, 6.22, 35.77], [1.2, 6.23, 35.43], [4.46, 4.37, 34.56], [1.78, 4.36, 34.2], [3.03, 6.23, 33.57], [0.56, 6.22, 33.01], [4.27, 4.36, 32.28], [2.01, 4.39, 31.91], [3.65, 6.24, 31.11], [1.26, 6.26, 30.8], [0.2, 4.37, 30.13], [2.65, 8.08, 43.19], [3.83, 9.94, 42.73], [1.19, 9.93, 42.35], [4.55, 8.07, 41.57], [1.82, 8.08, 41.14], [3.09, 9.93, 40.46], [0.6, 9.93, 39.9], [4.31, 8.07, 39.27], [2.02, 8.08, 38.88], [3.69, 9.93, 38.05], [1.4, 9.94, 37.68], [0.16, 8.08, 37.03], [2.64, 8.08, 36.42], [3.88, 9.94, 35.77], [1.2, 9.94, 35.41], [4.47, 8.09, 34.57], [1.79, 8.09, 34.2], [3.05, 9.94, 33.52], [0.56, 9.94, 32.95], [4.28, 8.08, 32.29], [2.04, 8.07, 31.92], [3.64, 9.94, 31.03], [1.43, 9.94, 30.81], [0.19, 8.18, 30.18]], "largest_force_eV_per_A": 0.017}, "notes_on_the_results": {"warnings": ["The Fermi level has reached r²SCAN's own conduction band, whose carriers hold it back, so the barriers are less sure. The edges are read just behind the relaxed atoms.", "A negative barrier's size isn't reliable, since the edges were corrected after the charge had settled, and the k-mesh misses the band's extremum. It means that there is little or no barrier, and that the other is about the gap.", "The crystals have begun to react or mix, and the values include that. These atoms have lost at least half of their shortest bonds to their own crystal, and are bonded to the other: 1 S of Ba₂ZrS₄ (from Zr to Ni)."]}, "run_times": ["structure search with the learned potential PET-MAD and D3 (159 atoms): 229 s on 16 vCPUs (Intel Xeon).", "r²SCAN+rVV10 potentials and edges of a bulk crystal in our DFT code (7 atoms): 7 s on 16 vCPUs (AMD EPYC).", "HSE06 band edges of a bulk crystal in our DFT code (7 atoms): 10 s on 16 vCPUs (AMD EPYC).", "r²SCAN+rVV10 relaxation of a slab in our DFT code, 7 runs (63 to 159 atoms): 25 to 2,743 s each on 16 vCPUs (AMD EPYC, Intel Xeon).", "r²SCAN+rVV10 single point of a slab in our DFT code, 7 runs (63 to 159 atoms): 68 to 1,809 s each on 16 vCPUs (Intel Xeon)."]}